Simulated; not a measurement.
{"property": "cleavage", "host": "Si3N4", "host_structure": "β-Si3N4-type", "plane": "(1 1 -2 0)", "series": ["The cleavage of β-Si3N4-type Si3N4", "The cleavage of β-Si3N4-type crystals on (1 1 -2 0)"], "definition": "The work of separation is the energy to part the crystal at a cut, per unit area, and so is the sum of the two new faces' energies. The rigid one moves the two sides apart with no atom relaxed, and the traction is its slope with the opening. The cut is the one with the lowest relaxed work that was found in the plane's own cell, and the lowest work also counts any wider cell that was searched. Griffith's toughness is the stress intensity at which a sharp mode-I crack on this plane releases the lowest work, by anisotropic elasticity in plane strain. It is given as a range over the directions of the crack's front. It leaves out lattice trapping and plastic flow, so a ductile metal's real toughness is far higher. The z axis is the plane's normal, so a slab's upper face is (1 1 -2 0).", "method": "r²SCAN in VASP 6.6.1 (a patched build), on 70 atoms that are 19.0 Å thick, in a cell of 2.90 × 13.17 Å, with about 12.5 Å of vacuum once they're apart. The learned potential PET-MAD ranked 21 cuts of the plane's own cell, and searched the lowest for other forms, in 72 relaxations from shakes and bursts of heat. No wider cell was searched. r²SCAN then relaxed the starts that are listed, and every value and structure here is DFT's. No atom was added or removed, and a reconstruction of a longer period would be missed. Forms in which N or O pairs as in a molecule were left out, where there was any other. Proposed forms in which a layer peels off were left out, since in a metastable crystal they begin another phase. So were clean faces on which the search's heat or hard shakes had put an atom on another element's site, or sunk one metal below another, which takes diffusion. The slab's middle, with 18 of its atoms, was held as in the crystal. The rest was relaxed on 6 k-points, and the energy is on 14 k-points, with Gaussian smearing of 0.07 eV and, where its faces differ, a dipole correction. A relaxation had that only if the slab has a gap and its two vacuum levels differ by over 1 eV. The closed cell has the same points in the plane, and its cut was opened by lengthening its third vector. All values are from plane waves to 600 eV and the PAW datasets Si and N_GW_new. Stresses were corrected for the basis's Pulay stress. Moments, parallel on each face, were tried on the atoms that lose bonds, in the rigid cut and in any low slab with a gap under 0.6 eV. A magnetic state is given if it's over 4 meV lower, so where moments are just setting in, a traction can be too high by a few per cent of the peak. PBEsol and r²SCAN+rVV10 repeated the key energies, and the traction at r²SCAN's peak, as single points on its structures, strained to their own lattices, but for r²SCAN+rVV10, which is on r²SCAN's. HSE06 repeated the relaxed work on the unstrained structures and 6 k-points, with r²SCAN's change to the finer mesh added. The other functionals had the starting moments of r²SCAN's magnetic states, and tried no others. Bader's charges are from critic2. Neighbours are listed out to 2.11 Å, or to 1.22 times the nearest one's distance if that is more, and gaps are those on the k-mesh. There is no spin–orbit coupling, zero-point motion or temperature.", "known_errors": "On the cases calculated so far, the main method missed its check against published measurements, most of them taken from abstracts or at second hand: Griffith's toughness was off by 31% (0.18 MPa√m) at the median of 37 measured planes of brittle crystals, and too low in 25, and the order was right in 92% of the pairs whose measurements differ by over 30%. The plane of lowest toughness was one that is seen to cleave most readily in 36 of 47 crystals. In a sample of planes, a finer k-mesh or a thicker slab moved the work by under 1%, but by 3% where a face reconstructs deeply. Single points in a second code, our DFT code, on the same structures gave most works within 2%, and all within about 4%. With dispersion a slab still attracts its images: twice the vacuum raised such functionals' works by up to 0.013 J/m², which is 3% of a layered crystal's. A harder search of the wider cells was then added wherever a wider form competes, except in metallic elements, but such a plane may have a still lower one. The traction is that of the cut of the lowest rigid work, and on the learned potential another cut's peak is over 10% lower in 4% of planes.", "rigid_work_of_separation_J_per_m2": {"r2SCAN": 7.78, "PBEsol": 7.49, "r2SCAN+rVV10": 8.17}, "relaxed_work_of_separation_J_per_m2": {"r2SCAN": 4.35, "PBEsol": 4.05, "r2SCAN+rVV10": 4.78, "HSE06": 4.2}, "agreement_on_the_lowest_work": "The methods span 0.73 J/m², or 17% of their mean size.", "peak_traction_GPa": {"r2SCAN": 60.0, "PBEsol": 56.8, "r2SCAN+rVV10": 60.8}, "agreement_on_the_traction": "The methods span 4 GPa, or 7% of their mean size.", "opening_at_the_peak_r2SCAN_ang": 0.45, "Griffith_toughness_r2SCAN_MPa_sqrt_m": [1.23, 1.26], "stiffness_along_the_normal_r2SCAN_GPa": 440, "cut": {"bonds_broken_in_the_cell": "4 Si–N of 1.73 Å", "outermost_atoms": "1 N on both faces", "shape": "it shares one atomic plane's atoms between the sides", "bonds_broken_per_nm2": 10.5, "rigid_work_per_broken_bond_r2SCAN_eV": 4.65}, "perfect_crystal_r2SCAN": {"space_group": "P6_3/m (176)", "conventional_cell_to_which_the_indices_refer": {"a_ang": 7.603, "c_ang": 2.904, "gamma": 120.0}, "gap_eV": 4.99, "atoms": [{"element": "Si", "neighbours_ang": "4 N at 1.733", "bader_charge_e": 3.11}, {"element": "N", "neighbours_ang": "3 Si at 1.735", "bader_charge_e": -2.33}, {"element": "N", "neighbours_ang": "3 Si at 1.729", "bader_charge_e": -2.33}]}, "rigid_opening_r2SCAN": {"columns": ["opening_ang", "energy_J_per_m2", "traction_GPa", "gap_eV", "largest_moment_muB"], "rows": ["0 | 0.0 | 0.01 | 4.99 | –", "0.15 | 0.321 | 38.2 | 4.9 | –", "0.3 | 1.04 | 55.0 | 4.55 | –", "0.45 | 1.913 | 60.0 | 3.88 | –", "0.6 | 2.806 | 58.5 | 3.11 | –", "0.8 | 3.915 | 52.0 | 2.13 | –", "1.05 | 5.084 | 41.5 | 1.11 | –", "1.4 | 6.288 | 27.6 | 0.14 | –", "1.9 | 7.184 | 10.7 | 0.04 | 0.28", "2.6 | 7.62 | 2.97 | 0.0 | 0.32", "3.6 | 7.751 | 0.52 | 0.0 | 0.4", "apart | 7.784 | – | 0.0 | 0.42"]}, "starts_on_the_coarser_mesh_r2SCAN": [{"start": "the rigid cut", "work_J_per_m2": 4.35, "ended": "as the one given"}, {"start": "a shake of the best", "work_J_per_m2": 4.35}], "relaxed_slab_r2SCAN": {"slab_gap_eV": 2.35, "ionisation_energy_of_the_highest_filled_level_which_may_be_a_surface_state_eV": 5.21, "outermost_atoms_of_either_face": [{"element": "N", "depth_ang": 0.0, "moved_outwards_ang": -0.23, "moved_sideways_ang": 0.73, "neighbours_ang": "1 Si at 1.585, 1 Si at 1.678", "bader_charge_e": -2.15}, {"element": "Si", "depth_ang": 0.15, "moved_outwards_ang": 1.0, "moved_sideways_ang": 1.27, "neighbours_ang": "1 N at 1.585, 2 N at 1.759", "bader_charge_e": 2.91}, {"element": "N", "depth_ang": 0.18, "moved_outwards_ang": 1.0, "moved_sideways_ang": 1.31, "neighbours_ang": "2 Si at 1.759, 1 Si at 1.812", "bader_charge_e": -2.28}, {"element": "N", "depth_ang": 0.89, "moved_outwards_ang": -0.1, "moved_sideways_ang": 0.51, "neighbours_ang": "2 Si at 1.789, 1 Si at 1.799", "bader_charge_e": -2.29}, {"element": "Si", "depth_ang": 0.93, "moved_outwards_ang": -0.95, "moved_sideways_ang": 1.05, "neighbours_ang": "1 N at 1.678, 1 N at 1.774, 2 N at 1.789", "bader_charge_e": 3.08}], "structure": {"cell_ang": [[2.904, 0.0, 0.0], [0.0, 13.169, 0.0], [0.0, 0.0, 31.5]], "atoms_ang": ["Si -2.178 5.034 8.370", "N -2.178 6.818 8.317", "Si -0.726 7.855 8.487", "N -2.178 2.156 8.689", "N -2.178 10.899 9.082", "Si -0.726 10.457 9.877", "N -0.726 8.698 10.020", "N -2.178 -1.462 6.481", "Si -2.178 -2.860 7.409", "N -0.726 -3.904 7.370", "N -0.726 4.282 7.668", "Si -2.178 0.115 6.631", "N -0.726 1.107 6.657", "Si -0.726 2.490 7.827", "Si -2.178 11.643 12.263", "N -2.178 13.381 12.424", "Si -0.726 14.327 12.472", "N -2.178 8.576 12.466", "N -2.178 17.569 12.829", "Si -0.726 17.081 13.644", "N -0.726 15.364 13.853", "N -2.178 4.488 10.052", "Si -2.178 2.787 10.333", "N -0.726 2.227 11.089", "N -0.726 11.184 11.445", "Si -2.178 5.471 11.461", "N -0.726 6.390 11.514", "Si -0.726 8.109 11.627", "Si -2.178 18.236 16.064", "N -2.178 19.960 16.246", "Si -0.726 20.909 16.274", "N -2.178 15.139 16.281", "N -2.178 24.164 16.637", "Si -0.726 23.665 17.445", "N -0.726 21.949 17.655", "N -2.178 10.975 13.853", "Si -2.178 9.258 14.063", "N -0.726 8.760 14.871", "N -0.726 17.785 15.228", "Si -2.178 12.014 15.235", "N -0.726 12.964 15.263", "Si -0.726 14.688 15.445", "Si -2.178 24.814 19.882", "N -2.178 26.533 19.994", "Si -0.726 27.453 20.048", "N -2.178 21.739 20.063", "N -2.178 30.697 20.420", "Si -0.726 30.137 21.175", "N -0.726 28.435 21.457", "N -2.178 17.559 17.655", "Si -2.178 15.843 17.865", "N -0.726 15.355 18.679", "N -0.726 24.347 19.043", "Si -2.178 18.597 19.037", "N -0.726 19.543 19.085", "Si -0.726 21.280 19.246", "Si -2.178 30.434 23.681", "N -2.178 31.817 24.851", "Si -0.726 32.809 24.877", "N -2.178 28.642 23.840", "N -2.178 36.828 24.139", "Si -0.726 35.784 24.099", "N -0.726 34.386 25.027", "N -2.178 24.225 21.489", "Si -2.178 22.467 21.631", "N -0.726 22.025 22.426", "N -0.726 30.767 22.820", "Si -2.178 25.069 23.022", "N -0.726 26.106 23.192", "Si -0.726 27.889 23.139"]}}, "run_times": ["r²SCAN relaxation of the crystal, in VASP (14 atoms): 213 s on 32 vCPUs (AMD EPYC).", "a search of cuts and their faces on the learned potential PET-MAD (70 atoms): 345 s on 16 vCPUs (Intel Xeon).", "r²SCAN relaxation of a slab, in VASP (70 atoms): 9,297 s on 32 vCPUs (AMD EPYC).", "r²SCAN relaxation of a slab, from a shake, in VASP (70 atoms): 3,859 s on 32 vCPUs (AMD EPYC).", "r²SCAN single point of the closed cell, in VASP, 2 runs (70 atoms): 325 to 635 s each on 32 vCPUs (AMD EPYC).", "r²SCAN single point of a slab, in VASP, 3 runs (70 atoms): 355 to 3,644 s each on 32 vCPUs (AMD EPYC, Intel Xeon).", "r²SCAN single point of a partly opened cut, in VASP, 10 runs (70 atoms): 356 to 2,220 s each on 32 vCPUs (AMD EPYC).", "PBEsol relaxation of the crystal, in VASP (14 atoms): 52 s on 32 vCPUs (AMD EPYC).", "PBEsol single point of the closed cell, in VASP (70 atoms): 144 s on 32 vCPUs (Intel Xeon).", "PBEsol single point of a slab, in VASP, 3 runs (70 atoms): 550 to 2,003 s each on 32 vCPUs (AMD EPYC).", "PBEsol single point of a partly opened cut, in VASP (70 atoms): 293 s on 32 vCPUs (AMD EPYC).", "r²SCAN+rVV10 single point of the closed cell, in VASP (70 atoms): 259 s on 32 vCPUs (AMD EPYC).", "r²SCAN+rVV10 single point of a slab, in VASP, 2 runs (70 atoms): 949 to 7,305 s each on 32 vCPUs (AMD EPYC).", "r²SCAN+rVV10 single point of a partly opened cut, in VASP (70 atoms): 411 s on 32 vCPUs (AMD EPYC).", "HSE06 single point of the closed cell, in VASP (70 atoms): 2,968 s on 32 vCPUs (AMD EPYC).", "HSE06 single point of a slab, in VASP (70 atoms): 4,705 s on 32 vCPUs (AMD EPYC).", "r²SCAN phonons and stiffness of the unstrained crystal, in VASP (28 atoms): 1,110 s on 32 vCPUs (AMD EPYC)."]}